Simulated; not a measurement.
{"formula": "Sc3CSe", "space_group": "Cmcm", "property": "phonon-limited electrical resistivity", "method": {"name": "An attempt at harmonic phonons and their coupling to the electrons by linear response in r²SCAN, without spin–orbit coupling, and then at the Boltzmann equation, whose result our own script scales to the converged plasma energy", "program": "dft", "known_error": "In our tests it gave 0.35 to 1.6 times the measured resistivities of 37 compounds, and typically 0.85 times."}, "notes": ["The DFT code relaxed the crystal again in r²SCAN, where its volume is the same. Linear response gave its harmonic phonons and their coupling to the electrons, on a mesh that stands for a supercell 11 Å wide. The electrons' smearing of 0.4 eV, with which the phonons were calculated, can hide a weak charge-density wave. For the sums over the Fermi surface, the phonons and their coupling were interpolated onto a much denser mesh.", "By Drude's formula, the resistivity is scaled from the plasma energy on the Fermi surface's mesh to the converged one. The mean free path isn't scaled, and its change with the mesh isn't given. With an eighth of the points on the mesh for the Fermi surface, the resistivity comes out within 1%, and the wire's differs by under 1%. The full mesh's density of states is within 3% of the converged one. The phonons' own mesh wasn't refined. At q = (0, 0, 0.5), q = (0, 1, 0), q = (0.5, 0.5, 0) and q = (0.5, 0.5, 0.5) in the reciprocal axes of the cell that is given, where a distortion would double the primitive cell, the phonons are merely interpolated, so an instability there could be missed."], "caution": "Some of these results are doubtful; see the notes after them.", "values": {"resistivity_300K_microohm_cm": null}, "structure": {"cell": {"a": 3.519, "b": 11.265, "c": 8.697}, "sites": [["Sc", "4c", 0, 0.0574, 0.25], ["Sc", "8f", 0, 0.3748, 0.0498], ["C", "4a", 0, 0, 0], ["Se", "4c", 0, 0.7468, 0.25]], "relaxed_in": "r²SCAN", "starting_structure": "a guess, made by putting other elements into another crystal's structure, and relaxing or resizing it with learned potentials"}, "ground_state": {"method": "r²SCAN", "program": "dft", "energy_above_hull_meV_per_atom": 18, "magnetic_order": "ferromagnetic", "kind_of_order_is_decided_in_this_method": false}, "notes_on_the_results": {"notes": ["No value is given. The ground state has moments, which a run in PBEsol didn't keep, and this calculation is of the crystal without them.", "The run's numbers follow all the same. They may be far off.", "By the Boltzmann equation, phonons give a perfect crystal 68.9 μΩ cm at 300 K, as the inverse of its mean conductivity. It is 41.9 along a, 72.9 along b and 167 along c.", "Carriers, in r²SCAN: a plasma energy of 2.40 eV, 0.58 states per eV per atom at the Fermi level, and a root mean square speed of 0.26 × 10⁶ m/s. The plasma energy is a root mean square over directions. It is 3.15 along a, 2.29 along b and 1.47 along c.", "Scattering: λ = 0.33, and λ_tr = 0.37 with each collision counted by how much it turns the current. Half of λ_tr comes from phonons under 24.1 meV. The lifetime, by Drude's formula, is 12.3 fs.", "In μΩ cm, the resistivity is 1207 λ_tr over the square of the plasma energy in eV, times 0.89 for how fully 300 K excites the phonons, and times 0.99 for the rest: the current favours the states that scatter least, and the bands change within kT of the Fermi level. With only the temperature and the phonons' excitation changed, as in Ziman's formula, it rises by 0.402% per K at 300 K, and falls to 7.62 μΩ cm at 77 K, where that formula errs high. Half of the resistivity at 77 K comes from phonons under 18.0 meV.", "The mean free path, weighted by the current, is 3.44 nm. A square wire 8 nm wide along a, the best of three directions at right angles, would have 55.0 μΩ cm, if its walls scatter every electron diffusely. Wires in other directions may differ: in our two tests on cubic metals, they gave up to 7% more in NiAl, and about twice as much in ReO₃.", "The remaining notes are on the crystal's structure and ground state.", "The magnetic order is undecided, since the lowest states are too close to rank with confidence. DFT often gives a metal weak moments that the real one lacks, so this one's may not be real."]}, "run_times": {"this_property": ["r²SCAN single point, 2 runs (10 atoms): 9 s (81 k-points) and 48 s (576 k-points) on 4 vCPUs (Intel Xeon).", "r²SCAN relaxation (10 atoms, 288 k-points, 5 steps): 27 s on 16 vCPUs (Intel Xeon).", "r²SCAN DFPT electron–phonon coupling with its ground state, Boltzmann resistivity and Eliashberg equations (10 atoms, 270 k-points, 10-point q-mesh, 5,120-point fine k- and q-mesh): 64 min on 60 vCPUs (Intel Xeon).", "Together these used 64 vCPU-hours."]}}